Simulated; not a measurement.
{"material": "P4₂/nmc HfO₂(101) on Cc Ga₂S₃(010)", "family": "junctions of semiconductors and insulators", "design": {"substrate": "Ga2S3", "film": "HfO2 P4_2/nmc", "fit": 1}, "method": "One abrupt interface between two stoichiometric slabs in vacuum, at 0 K, with the film strained to the substrate. Indices are on the axes of each space group's standard setting. Each crystal was relaxed beforehand in r²SCAN+rVV10 in VASP. The learned potential PET-MAD ranked its faces and endings, and with D3 chose the arrangement, and but for magnetic metals and some other magnets set the film's thinning and inner displacements and each slab's far face, which DFT holds as they are. r²SCAN+rVV10 in our DFT code (PAW, 480 eV, dipole correction) relaxed up to 6 Å on each side of the interface, and the same atoms of each slab alone, for up to three pairs of endings. The values are those of the pair with the highest work of separation less the cost of its two cuts, which is the potential's less what the bare slabs gain in DFT. That pair's bare substrate is then looked up in a table, made once beforehand, of the slabs that this library's calculations relaxed for the same cut of that face. The lowest in the same cell and on the same k-mesh is taken, unless one on another mesh, or in a smaller cell that tiles this one, is clearly lower. Any with more paired anions is passed over. The table's slab is run as it stands, in this cell and on this k-mesh, and here it's 0.24 J/m² lower than the search's own. So the work of separation, the substrate's bare levels and the dipole are that slab's. The bare film is the search's own, and may not be its lowest. The film is then joined to that slab again, as it is wherever under 0.5 J/m² of work is left. On that build the new cell ends 0.67 J/m² below the first, so it's reported, and its positions from the learned potential are that placing's. The single points of both bare slabs are then that build's too, as are the bulk runs that line the slabs up. HSE06's edges are from an earlier build, and keep the places that they have there against the middle of r²SCAN+rVV10's gap. Band edges are those of the unstrained bulk crystals in HSE06, plus any spin–orbit shift, lined up by the atoms' potentials in each slab's middle, and followed to the interface along any field there. The spin–orbit shifts of Ga₂S₃ and HfO₂ are from r²SCAN in VASP.", "check_against_measurements": {"summary": "The valence offsets were compared with published measurements on 103 pairs, whatever face was measured, and the conduction offsets on 40, many of them derived from measured gaps. They were 0.91 and 0.93 eV off (root mean square). Half of the valence offsets were within 0.38 eV, but 19 missed by over 1 eV, and the worst by 3.9 eV. Sorted afterwards, those with a face that is said to be made neutral by a partly filled plane, or with a warning of a field, did no better than predicting no change, and those with a gap of over 6 eV were about 1.2 eV off. The work and the dipole are unchecked. About a fifth of the library was added after this comparison: most of its magnets, ordered alloys and semimetals, every crystal of over 24 atoms, and those with Pr, Nd or a noble gas.", "properties": {"valence offset": {"bar": "missed, with a mean error in a change of 0.92 eV, against a bar of 0.35 and 1.76 for predicting no change", "least_change_taken_as_resolved": "0.95 eV"}, "conduction offset": {"bar": "missed, with a mean error in a change of 0.70 eV, against a bar of 0.35 and 1.42 for predicting no change", "least_change_taken_as_resolved": "0.95 eV"}}}, "known_limit": "Our DFT code often warns that a k-mesh, which is shifted off Γ, lacks the crystal's symmetry. For 107 bulk crystals with that warning, the HSE06 gaps were within 0.1 eV of VASP's. Its effect on the slabs is untested.", "warnings": ["Nothing tests how far the two crystals would react in time, or whether this interface could be grown. Other faces, endings or oxygen contents can give very different values."], "caution": "Some of these results are doubtful; see the notes after them.", "substrate": {"formula": "Ga2S3", "space_group": "Cc", "lattice_lengths_A": [11.11, 6.403, 7.027], "face": "(010)", "cells_in_the_ending": 1, "outer_planes_before_relaxing": "GaS, GaS₂ at 2.1 Å (the cut goes through a plane of Ga₂S₃, and leaves it partly filled, with GaS)", "on_the_relaxed_bare_face": "each element's outermost atom lies at a depth of 0.0 Å for S and 0.9 Å for Ga", "hse06_gap_eV": 2.98, "r2scan_rvv10_gap_without_spin_orbit_coupling_eV": 2.34, "spin_orbit_coupling_included": true, "bare_ionisation_energy_eV": 7.05, "bare_electron_affinity_eV": 4.07}, "film": {"formula": "HfO2", "space_group": "P4_2/nmc", "lattice_lengths_A": [3.564, 3.564, 5.152], "face": "(101)", "cells_in_the_ending": 1, "outer_planes_before_relaxing": "O₂, Hf₂ at 0.9 Å, O₂ at 1.6 Å, O₂ at 3.1 Å", "on_the_relaxed_bare_face": "each element's outermost atom lies at a depth of 0.0 Å for O and 0.9 Å for Hf", "note": "The lattice lengths are the unstrained crystal's, and the bare levels the strained film's.", "hse06_gap_eV": 6.3, "r2scan_rvv10_gap_without_spin_orbit_coupling_eV": 5.15, "spin_orbit_coupling_included": true, "bare_ionisation_energy_eV": 8.34, "bare_electron_affinity_eV": 2.03}, "fit": "3 cells of HfO₂(101) on 1 of Ga₂S₃(010), with [11-1] along [001], in 66.9 Å² and 186 atoms; the film is strained by +4.0% and −4.0% in the plane and +0.4% along its normal", "values": {"valence_offset_eV": -2.39, "conduction_offset_eV": 0.93, "work_of_separation_J_per_m2": 1.07, "shortest_distance_across_A": 1.86, "interface_dipole_eV": -1.11, "alignment": "straddling (type I), with the lower conduction edge in Ga₂S₃ and the higher valence edge in Ga₂S₃"}, "standard_errors": {}, "definitions": {"valence_offset_eV": "The film's valence edge less the substrate's.", "conduction_offset_eV": "The film's conduction edge less the substrate's.", "work_of_separation_J_per_m2": "The energy to part the interface into two relaxed slabs, with the film still strained.", "shortest_distance_across_A": "The shortest distance between an atom of the substrate and one of the film.", "interface_dipole_eV": "How far joining raises the film's levels against the substrate's, from where a common vacuum level puts them."}, "search": ["the learned potential PET-MAD, with D3's dispersion, relaxed 32 placings, and has a work of separation of 0.63 J/m² for the first joined cell, against its own bare slabs", "Ga₂S₃ ends, before relaxing and in one cell of its face, in GaS, GaS₂ at 2.1 Å (the cut goes through a plane of Ga₂S₃, and leaves it partly filled, with GaS)", "HfO₂ ends, before relaxing and in one cell of its face, in O₂, Hf₂ at 0.9 Å, O₂ at 1.6 Å, O₂ at 3.1 Å"], "other_endings": [], "bonding": "shortest distance across 1.86 Å (O–Ga, the film's atom first); contacts within 1.17 times their covalent radii and 0.7 Å of both atoms' shortest: O–Ga 3.0 per nm² at 1.86–1.89 Å, Hf–S 4.5 per nm² at 2.66–2.83 Å", "structure": {"cell_A": [[7.027, 0.0, 0.0], [1.291, 9.514, 0.0], [0.0, 0.0, 53.76]], "symbols": "S Ga S S Ga Ga S S S Ga Ga S S S Ga Ga S S S Ga Ga S S S Ga Ga S S S Ga Ga S S S Ga Ga S S S Ga Ga S S S Ga Ga S S S Ga Ga S S S Ga Ga S S Ga S O O Hf Hf O O O O Hf Hf O O O O Hf Hf O O O O Hf Hf O O O O Hf Hf O O O O Hf Hf O O O O Hf Hf O O O O Hf Hf O O O O Hf Hf O O O O Hf Hf O O O O Hf Hf O O O O Hf Hf O O O O Hf Hf O O O O Hf Hf O O O O Hf Hf O O O O Hf Hf O O O O Hf Hf O O O O Hf Hf O O O O Hf Hf O O O O Hf Hf O O O O Hf Hf O O", "substrate_atoms": 60, "positions_from_the_learned_potential_A": [[0.89, 5.44, 6.54], [1.94, 6.64, 8.0], [5.5, 3.37, 8.48], [4.03, 6.88, 8.47], [7.47, 4.49, 8.57], [3.94, 4.86, 9.48], [3.99, 0.27, 9.63], [7.16, 6.65, 9.51], [2.15, 3.52, 9.63], [5.48, 1.75, 10.09], [6.75, 6.31, 11.71], [2.8, 8.15, 11.7], [7.0, 1.92, 11.62], [4.79, 5.05, 11.68], [4.73, 9.46, 11.77], [8.27, 9.51, 12.73], [1.26, 4.98, 12.8], [3.24, 1.9, 12.81], [6.37, 8.22, 12.92], [3.21, 6.23, 12.91], [2.54, 1.51, 14.86], [5.76, 3.45, 14.89], [3.91, 6.71, 14.93], [0.6, 0.25, 14.94], [0.65, 4.76, 15.05], [4.16, 4.76, 15.91], [4.12, 0.25, 16.02], [7.42, 6.71, 16.03], [2.25, 3.45, 16.07], [6.05, 1.51, 16.1], [6.7, 6.26, 18.06], [2.89, 8.21, 18.09], [6.78, 1.95, 18.13], [4.76, 5.01, 18.15], [3.51, 0.0, 18.25], [0.0, 0.0, 19.12], [1.25, 5.01, 19.22], [3.26, 1.95, 19.23], [6.41, 8.21, 19.28], [3.19, 6.26, 19.31], [2.54, 1.48, 21.26], [5.72, 3.55, 21.21], [3.8, 6.77, 21.35], [0.57, 0.29, 21.37], [7.64, 4.86, 21.43], [4.29, 4.94, 22.48], [4.12, 0.3, 22.43], [7.31, 6.73, 22.47], [2.26, 3.49, 22.43], [5.99, 1.64, 22.38], [6.72, 6.0, 24.52], [3.1, 7.98, 24.74], [6.68, 1.86, 24.55], [4.77, 4.92, 24.61], [4.73, 9.51, 24.69], [1.34, 9.17, 24.89], [3.21, 1.87, 25.83], [1.26, 5.02, 25.78], [1.68, 3.1, 24.82], [6.49, 8.2, 25.57], [4.95, 8.16, 47.22], [3.29, 4.43, 46.92], [5.12, 5.35, 46.21], [1.55, 5.52, 46.31], [3.48, 6.63, 45.63], [1.27, 3.59, 45.37], [1.5, 5.84, 44.28], [4.84, 5.32, 43.96], [1.54, 3.29, 43.36], [3.21, 6.47, 43.35], [5.01, 7.68, 42.76], [2.97, 4.45, 42.48], [3.17, 6.6, 41.28], [1.25, 3.24, 41.01], [3.1, 4.37, 40.43], [4.73, 7.6, 40.39], [1.47, 5.55, 39.81], [4.67, 5.35, 39.54], [4.83, 7.63, 38.33], [2.91, 4.27, 38.07], [4.75, 5.39, 37.49], [1.27, 5.45, 37.45], [3.12, 6.57, 36.87], [6.32, 6.38, 36.6], [1.37, 5.48, 35.39], [4.56, 5.29, 35.13], [1.3, 3.25, 34.54], [2.93, 6.48, 34.51], [4.78, 7.6, 33.93], [2.86, 4.23, 33.66], [3.06, 6.39, 32.45], [6.14, 6.33, 32.18], [2.82, 4.37, 31.59], [4.49, 7.54, 31.58], [1.19, 5.52, 30.98], [4.53, 4.99, 30.66], [4.77, 7.24, 29.57], [2.55, 4.2, 29.31], [4.48, 5.32, 28.64], [0.92, 5.48, 28.73], [2.74, 6.4, 28.02], [6.2, 5.84, 27.73], [1.75, 1.82, 47.22], [1.37, 7.61, 46.92], [3.21, 8.53, 46.21], [6.67, 8.69, 46.31], [0.28, 0.29, 45.63], [6.38, 6.76, 45.37], [6.62, 9.02, 44.28], [2.92, 8.49, 43.96], [6.65, 6.46, 43.36], [7.04, 0.12, 43.35], [1.81, 1.33, 42.76], [1.06, 7.62, 42.48], [6.99, 0.26, 41.28], [6.36, 6.41, 41.01], [1.19, 7.54, 40.43], [1.53, 1.25, 40.39], [6.58, 8.72, 39.81], [2.76, 8.52, 39.54], [1.62, 1.28, 38.33], [8.02, 7.44, 38.07], [2.84, 8.56, 37.49], [6.39, 8.62, 37.45], [6.95, 0.23, 36.87], [3.12, 0.04, 36.6], [6.48, 8.65, 35.39], [2.65, 8.47, 35.13], [6.41, 6.42, 34.54], [6.75, 0.13, 34.51], [1.57, 1.26, 33.93], [7.98, 7.4, 33.66], [6.88, 0.05, 32.45], [4.23, 9.51, 32.18], [7.93, 7.54, 31.59], [1.29, 1.2, 31.58], [6.31, 8.69, 30.98], [2.62, 8.16, 30.66], [1.56, 0.9, 29.57], [7.67, 7.37, 29.31], [2.56, 8.49, 28.64], [6.03, 8.65, 28.73], [6.57, 0.06, 28.02], [4.28, 9.01, 27.73], [6.86, 4.99, 47.22], [5.2, 1.26, 46.92], [7.03, 2.18, 46.21], [3.46, 2.35, 46.31], [5.4, 3.46, 45.63], [3.18, 0.42, 45.37], [3.41, 2.67, 44.28], [6.75, 2.14, 43.96], [3.45, 0.12, 43.36], [5.13, 3.3, 43.35], [6.92, 4.5, 42.76], [4.88, 1.28, 42.48], [5.08, 3.43, 41.28], [3.16, 0.07, 41.01], [5.01, 1.19, 40.43], [6.65, 4.42, 40.39], [3.38, 2.38, 39.81], [6.58, 2.18, 39.54], [6.74, 4.45, 38.33], [4.82, 1.1, 38.07], [6.67, 2.22, 37.49], [3.19, 2.28, 37.45], [5.03, 3.4, 36.87], [1.21, 3.21, 36.6], [3.28, 2.31, 35.39], [6.47, 2.12, 35.13], [3.21, 0.08, 34.54], [4.84, 3.31, 34.51], [6.69, 4.43, 33.93], [4.78, 1.06, 33.66], [4.97, 3.22, 32.45], [1.02, 3.16, 32.18], [4.73, 1.2, 31.59], [6.41, 4.37, 31.58], [3.1, 2.35, 30.98], [6.44, 1.82, 30.67], [6.68, 4.07, 29.57], [4.46, 1.03, 29.32], [6.39, 2.15, 28.64], [2.83, 2.31, 28.73], [4.66, 3.23, 28.02], [1.08, 2.67, 27.73]], "relaxed_positions_A": [[0.89, 5.44, 6.54], [1.94, 6.64, 8.0], [5.5, 3.37, 8.48], [4.03, 6.88, 8.47], [7.47, 4.49, 8.57], [3.94, 4.86, 9.48], [3.99, 0.27, 9.63], [7.16, 6.65, 9.51], [2.15, 3.52, 9.63], [5.48, 1.75, 10.09], [6.75, 6.31, 11.71], [2.8, 8.15, 11.7], [7.0, 1.92, 11.62], [4.79, 5.05, 11.68], [4.73, 9.46, 11.77], [8.27, 9.51, 12.73], [1.26, 4.98, 12.8], [3.24, 1.9, 12.81], [6.37, 8.22, 12.92], [3.21, 6.23, 12.91], [2.54, 1.51, 14.86], [5.76, 3.45, 14.89], [3.91, 6.71, 14.93], [0.6, 0.25, 14.94], [0.65, 4.76, 15.05], [4.16, 4.76, 15.91], [4.12, 0.25, 16.02], [7.42, 6.71, 16.03], [2.25, 3.45, 16.07], [6.05, 1.51, 16.1], [6.7, 6.26, 18.06], [2.89, 8.21, 18.09], [6.78, 1.95, 18.13], [4.76, 5.01, 18.15], [3.51, 0.0, 18.25], [0.0, 0.0, 19.12], [1.25, 5.01, 19.22], [3.26, 1.95, 19.23], [6.41, 8.21, 19.28], [3.19, 6.26, 19.31], [2.53, 1.53, 21.26], [5.68, 3.53, 21.32], [3.86, 6.72, 21.35], [0.57, 0.28, 21.38], [7.62, 4.81, 21.43], [4.12, 4.84, 22.51], [4.08, 0.28, 22.42], [7.38, 6.72, 22.45], [2.17, 3.48, 22.46], [5.99, 1.57, 22.41], [6.61, 6.06, 24.42], [2.82, 8.17, 24.73], [6.51, 1.93, 24.64], [4.66, 5.08, 24.67], [4.51, 9.57, 24.63], [1.23, 9.41, 25.57], [3.41, 2.13, 25.44], [1.27, 5.19, 25.71], [1.33, 2.96, 25.52], [6.27, 8.24, 25.42], [5.07, 8.16, 46.99], [3.4, 4.43, 46.7], [5.23, 5.35, 45.98], [1.67, 5.52, 46.08], [3.6, 6.63, 45.4], [1.38, 3.59, 45.14], [1.62, 5.84, 44.05], [4.95, 5.31, 43.73], [1.65, 3.29, 43.13], [3.33, 6.47, 43.12], [5.13, 7.67, 42.53], [3.09, 4.45, 42.25], [3.29, 6.6, 41.05], [1.37, 3.24, 40.78], [3.22, 4.36, 40.2], [4.85, 7.59, 40.16], [1.58, 5.55, 39.58], [4.78, 5.35, 39.31], [4.94, 7.62, 38.1], [3.02, 4.27, 37.84], [4.87, 5.39, 37.26], [1.39, 5.45, 37.22], [3.24, 6.57, 36.64], [6.44, 6.38, 36.37], [1.48, 5.48, 35.16], [4.68, 5.29, 34.9], [1.41, 3.25, 34.31], [3.05, 6.48, 34.28], [4.89, 7.6, 33.7], [2.98, 4.23, 33.43], [3.17, 6.34, 32.21], [6.24, 6.18, 31.88], [3.04, 4.24, 31.4], [4.63, 7.54, 31.37], [1.39, 5.42, 30.61], [4.59, 5.02, 30.24], [4.72, 7.69, 29.36], [2.6, 3.99, 28.55], [4.5, 5.03, 28.27], [1.06, 5.49, 28.38], [2.95, 6.43, 27.96], [6.11, 6.18, 27.71], [1.86, 1.82, 46.99], [1.49, 7.6, 46.7], [3.32, 8.52, 45.98], [6.78, 8.69, 46.08], [0.4, 0.29, 45.4], [6.5, 6.76, 45.14], [6.73, 9.02, 44.05], [3.04, 8.49, 43.73], [6.77, 6.46, 43.13], [7.15, 0.12, 43.12], [1.92, 1.33, 42.53], [1.17, 7.62, 42.25], [7.11, 0.26, 41.05], [6.48, 6.41, 40.78], [1.3, 7.54, 40.2], [1.65, 1.25, 40.16], [6.7, 8.72, 39.58], [2.87, 8.52, 39.31], [1.74, 1.28, 38.1], [8.14, 7.44, 37.84], [2.96, 8.56, 37.26], [6.51, 8.62, 37.22], [7.06, 0.23, 36.64], [3.24, 0.03, 36.37], [6.6, 8.65, 35.16], [2.77, 8.46, 34.9], [6.53, 6.42, 34.31], [6.87, 0.13, 34.28], [1.69, 1.26, 33.7], [8.1, 7.4, 33.43], [6.96, 0.16, 32.24], [4.33, 9.52, 31.99], [8.06, 7.4, 31.37], [1.44, 1.16, 31.36], [6.44, 8.56, 31.1], [2.68, 8.28, 30.59], [1.42, 0.99, 29.32], [7.82, 7.47, 29.07], [2.8, 8.4, 28.56], [6.13, 8.35, 28.08], [6.79, -0.06, 27.46], [4.27, 9.38, 27.52], [6.98, 4.99, 46.99], [5.32, 1.26, 46.7], [7.15, 2.18, 45.98], [3.58, 2.35, 46.08], [5.51, 3.46, 45.4], [3.3, 0.42, 45.14], [3.53, 2.67, 44.05], [6.86, 2.14, 43.73], [3.57, 0.12, 43.13], [5.24, 3.29, 43.12], [7.04, 4.5, 42.53], [5.0, 1.27, 42.25], [5.2, 3.43, 41.05], [3.28, 0.07, 40.78], [5.13, 1.19, 40.2], [6.76, 4.42, 40.16], [3.49, 2.37, 39.58], [6.7, 2.18, 39.31], [6.85, 4.45, 38.1], [4.93, 1.1, 37.84], [6.78, 2.22, 37.26], [3.3, 2.28, 37.22], [5.15, 3.4, 36.64], [1.33, 3.21, 36.37], [3.39, 2.31, 35.16], [6.59, 2.12, 34.9], [3.32, 0.08, 34.31], [4.96, 3.3, 34.28], [6.81, 4.43, 33.7], [4.89, 1.06, 33.43], [4.97, 3.36, 32.2], [1.22, 3.16, 31.93], [4.89, 1.05, 31.36], [6.56, 4.24, 31.21], [3.3, 2.25, 30.59], [6.48, 2.05, 30.56], [6.83, 4.04, 29.14], [4.84, 0.73, 29.04], [6.53, 1.98, 28.51], [3.03, 1.94, 28.24], [4.86, 3.03, 27.86], [1.07, 2.31, 27.24]], "largest_force_eV_per_A": 0.053}, "notes_on_the_results": {"warnings": ["Ga₂S₃'s bare levels, and so the dipole, are those of its partly filled plane, and may be far from a real surface's. So may the line-up, where the crystals hardly bond.", "The joined cell has rearranged, moving an atom of S in Ga₂S₃ by 4.1 Å, and another search could end elsewhere.", "Alone, the slab of Ga₂S₃ has rearranged, moving an atom of S by 3.7 Å. Its bare levels are that slab's, and the work is measured against it.", "The comparison with measurements had each search's own bare slabs and joined cell, so it doesn't test a work that is found this way."]}, "run_times": ["structure search with the learned potential PET-MAD and D3 (186 atoms): 576 s on 16 vCPUs (AMD EPYC).", "r²SCAN+rVV10 potentials and edges of a bulk crystal in our DFT code, 2 runs (6 to 10 atoms): 4 to 16 s each on 16 vCPUs (AMD EPYC, Intel Xeon).", "HSE06 band edges of a bulk crystal in our DFT code, 2 runs (6 to 10 atoms): 7 to 13 s each on 16 vCPUs (AMD EPYC).", "r²SCAN+rVV10 relaxation of a slab in our DFT code, 3 runs (60 to 186 atoms): 131 to 960 s each on 16 vCPUs (Intel Xeon).", "r²SCAN+rVV10 single point of a slab in our DFT code, 3 runs (60 to 186 atoms): 37 to 303 s each on 16 vCPUs (AMD EPYC, Intel Xeon).", "r²SCAN+rVV10 single point of the table's slab in our DFT code (60 atoms): 85 s on 16 vCPUs (Intel Xeon).", "r²SCAN+rVV10 single point of a slab in our DFT code, 2 runs (186 atoms): 465 to 672 s each on 16 vCPUs (Intel Xeon).", "r²SCAN+rVV10 single point of a slab in our DFT code, 2 runs (60 to 126 atoms): 118 to 222 s each on 8 vCPUs (Intel Xeon).", "potentials and band edges of a bulk crystal in our DFT code, in r²SCAN+rVV10, 2 runs (6 to 10 atoms): 6 to 21 s each on 16 vCPUs (AMD EPYC, Intel Xeon).", "search of a film's placings with the learned potential PET-MAD and D3 (186 atoms): 113 s on 16 vCPUs (Intel Xeon).", "r²SCAN+rVV10 relaxation of a slab in our DFT code (186 atoms): 895 s on 16 vCPUs (Intel Xeon).", "HSE06 band edges of Ga₂S₃, at listed points and over the zone, in our DFT code (10 atoms): 22 s on 16 vCPUs (AMD EPYC).", "HSE06 band edges of HfO₂, at listed points and over the zone, in our DFT code (6 atoms): 7 s on 16 vCPUs (AMD EPYC)."]}